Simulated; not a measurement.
{"property": "segregation of a dopant, solute or vacancy to a planar fault", "host": "GaN", "host_structure": "zinc-blende", "fault": "intrinsic stacking fault on (1 1 1)", "guest": "Si on a site of Ga, at a charge of +1", "series": ["Guests on sites of Ga at the intrinsic stacking fault on (1 1 1) in zinc-blende GaN"], "definition": "A segregation energy is that of the cell with the guest at a site, less that with it at the reference, 10.1 Å from the fault's middle. A negative one means that the fault binds the guest. The cell has a uniform background of opposite charge, and no free carriers. The record is for this charge alone, which needn't be the stable one. The fault is polar: in r²SCAN an electron's potential energy steps by +0.177 eV across it, as the height rises towards the cation face. So a positive guest lies 0.177 eV higher anywhere below the fault, until free carriers screen the step. Its energies are shifted to count from the crystal on the other side, with the repeated cell's own field taken out. Every method takes r²SCAN's step, so they agree more than they otherwise would.", "method": "r²SCAN, with plane waves and PAW, in a fixed periodic cell of 192 sites, in which the faults lie 21 Å apart and the guest 11.0 Å from its images. The learned potential PET-MAD, which knows no charge, relaxed 24 starts, with the guest or its neighbours pushed off each site. r²SCAN relaxed every atom, from each ideal site, shaken and without symmetry. The plane waves faded out smoothly about a cutoff of 510 eV, with Gaussian smearing of 0.01 eV, and energies are taken to zero width. The k-mesh was 2×2×1, shifted off Γ. The DFT code's search for lower electronic states ran on each final structure, and included magnetic ones. HSE06 and PBEsol repeated the main sites as single points on r²SCAN's structures, at 480 and 480 eV. The structures were scaled by 1.000 for PBEsol, which brings the pure host to that functional's own volume. There is no spin–orbit coupling, and no vibration or temperature. Neighbours are listed out to 2.38 Å, or to 1.22 times the nearest one's distance if that is more.", "known_errors": "No segregation energy has been checked against a measurement. Wider or longer cells moved ten guests' energies by 0.003 eV (3%) on average, and at most by 0.019. A search with about three times the starts, and harder shakes, changed one of 32 cases drawn at random by over 0.01 eV: an interstitial H, by 0.08. None of those guests had a lone pair.", "segregation_energy_on_the_site_nearest_the_fault's_middle_eV": {"r2SCAN": 0.093, "HSE06": 0.091, "PBEsol": 0.094}, "agreement": "The methods agree on the sign. They span 0.003, or 3% of their mean size.", "lowest_site_near_the_fault": {"height_ang": 2.92, "segregation_energy_eV": {"r2SCAN": 0.006, "HSE06": 0.0, "PBEsol": 0.009}}, "sites": [{"height_ang": 0.32, "segregation_energy_eV": {"r2SCAN": 0.093, "HSE06": 0.091, "PBEsol": 0.094}, "r2SCAN": {"without_the_guest": {"stacking": "hexagonal", "neighbours_ang": "4 N at 1.947", "bader_charge_e": 1.67}, "neighbours_ang": "4 N at 1.783", "move_off_the_site_ang": 0.0, "bader_charge_e": 3.14, "gap_on_a_mesh_that_misses_the_band_edges_eV": 2.98}}, {"height_ang": -2.27, "segregation_energy_eV": {"r2SCAN": 0.173, "HSE06": 0.178, "PBEsol": 0.173}, "r2SCAN": {"without_the_guest": {"stacking": "hexagonal", "neighbours_ang": "4 N at 1.948", "bader_charge_e": 1.66}, "neighbours_ang": "4 N at 1.782", "move_off_the_site_ang": 0.0, "bader_charge_e": 3.14, "gap_on_a_mesh_that_misses_the_band_edges_eV": 2.91}}, {"height_ang": 2.92, "segregation_energy_eV": {"r2SCAN": 0.006, "HSE06": 0.0, "PBEsol": 0.009}, "r2SCAN": {"without_the_guest": {"stacking": "cubic", "neighbours_ang": "4 N at 1.947", "bader_charge_e": 1.66}, "neighbours_ang": "4 N at 1.782", "move_off_the_site_ang": 0.0, "bader_charge_e": 3.14, "gap_on_a_mesh_that_misses_the_band_edges_eV": 3.02}}, {"height_ang": -4.87, "segregation_energy_eV": {"r2SCAN": 0.176}, "r2SCAN": {"without_the_guest": {"stacking": "cubic", "neighbours_ang": "4 N at 1.948", "bader_charge_e": 1.66}, "neighbours_ang": "4 N at 1.782", "move_off_the_site_ang": 0.0, "bader_charge_e": 3.13, "gap_on_a_mesh_that_misses_the_band_edges_eV": 2.86}}, {"height_ang": 8.11, "segregation_energy_eV": {"r2SCAN": 0.0}, "r2SCAN": {"without_the_guest": {"stacking": "cubic", "neighbours_ang": "4 N at 1.948", "bader_charge_e": 1.66}, "neighbours_ang": "4 N at 1.782", "move_off_the_site_ang": 0.0, "bader_charge_e": 3.13, "gap_on_a_mesh_that_misses_the_band_edges_eV": 2.92}}, {"height_ang": -10.06, "role": "the reference", "stands_at_eV": 0.177, "r2SCAN": {"without_the_guest": {"stacking": "cubic", "neighbours_ang": "4 N at 1.948", "bader_charge_e": 1.66}, "neighbours_ang": "4 N at 1.782", "move_off_the_site_ang": 0.0, "bader_charge_e": 3.13, "gap_on_a_mesh_that_misses_the_band_edges_eV": 2.87}}], "clean_fault_r2SCAN": {"energy_mJ_per_m2": -52.3, "expansion_along_the_normal_ang": -0.007, "volume_for_each_site_ang3": 11.38}, "perfect_crystal_r2SCAN": {"space_group": "F-43m (216)", "unstrained_cell_to_which_the_indices_refer": {"a_ang": 4.499, "b_ang": 4.499, "c_ang": 4.499, "alpha": 90.0, "beta": 90.0, "gamma": 90.0}, "bulk_modulus_at_fixed_shape_and_sites_GPa": 196, "unstrained_gap_eV": 2.18}, "structures_r2SCAN": {"about": "The atoms are those nearest the guest, in Å from it, with z along the fault's normal.", "cell_ang": [[9.543, -5.51, 0.0], [0.0, 11.019, 0.0], [0.0, 0.0, 20.771]], "at_a_height_of_0.32_ang": ["Si 0.000 0.000 0.000", "N -1.456 -0.841 -0.593", "N 0.000 0.000 1.783", "N 0.000 1.681 -0.593", "N 1.456 -0.841 -0.593", "Ga -1.597 -0.922 2.576", "Ga 0.000 1.843 2.576", "Ga 1.596 -0.922 2.576", "Ga -1.573 -0.908 -2.598", "Ga 0.000 1.816 -2.598", "Ga 1.573 -0.908 -2.598", "Ga 3.171 0.019 0.012", "Ga -1.569 -2.756 0.012", "Ga 1.569 -2.756 0.012", "Ga -3.171 0.019 0.012", "Ga -1.602 2.737 0.012", "Ga 1.603 2.737 0.012", "N 0.000 0.000 -3.256"], "at_the_reference": ["Si 0.000 0.000 0.000", "N 0.000 0.000 1.781", "N 1.456 0.840 -0.593", "N 0.000 -1.681 -0.593", "N -1.456 0.840 -0.593", "Ga -1.597 -0.922 2.577", "Ga 1.597 -0.922 2.577", "Ga 0.000 1.844 2.576", "Ga 3.170 -0.017 0.009", "Ga 1.571 0.907 -2.601", "Ga 1.570 2.754 0.009", "Ga -1.600 -2.737 0.009", "Ga 0.000 -1.814 -2.601", "Ga 1.600 -2.737 0.009", "Ga -3.171 -0.017 0.009", "Ga -1.571 0.907 -2.601", "Ga -1.571 2.754 0.009"]}, "run_times": ["r²SCAN relaxation of the perfect crystal, in the DFT code (2 atoms): 8 s on 8 vCPUs (AMD EPYC).", "r²SCAN relaxation of a fault, with single points of it and of the perfect crystal, in the DFT code, 2 runs (16 to 34 atoms): 32 to 112 s each on 16 vCPUs (AMD EPYC).", "a search of a guest's sites and forms on the learned potential PET-MAD (192 atoms): 68 s on 16 vCPUs (Intel Xeon).", "r²SCAN runs of the wide cell without a guest, in the DFT code, 2 runs (192 atoms): 14 to 72 s each on 16 vCPUs (AMD EPYC).", "r²SCAN relaxation and single point of a guest at one site, in the DFT code, 6 runs (192 atoms): 183 to 222 s each on 16 vCPUs (AMD EPYC).", "HSE06 single points on r²SCAN's structures, in the DFT code (192 atoms): 3,458 s on 32 vCPUs (AMD EPYC 9755).", "PBEsol search for the perfect crystal's volume, in the DFT code (2 atoms): 4 s on 8 vCPUs (AMD EPYC).", "PBEsol single points on r²SCAN's structures, in the DFT code, 4 runs (192 atoms): 207 to 230 s each on 16 vCPUs (AMD EPYC 9755)."]}